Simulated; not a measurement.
{"series": "Clusters of 6 Re atoms", "what_changes": "the substrate", "about": "These values are gathered from the members' own records, and the series may have further members that aren't given here. A pair of members is compared in the methods that have both. The methods disagree on it if two put it in opposite orders, each by more than any stated margin, and it's otherwise too close to tell if one is within that margin. Signs are counted likewise. A percentage is null where the mean size is within the margin. Agreement between methods doesn't show that they're right.", "quantities": [{"quantity": "heaped less flat, for the whole cluster (positive if flat is lower), in eV", "methods_and_checks": ["Slab DFT in our DFT code, on the lowest flat and heaped clusters that a search with learned potentials and DFT found. Each semilocal method relaxed those, and any hybrid's or VASP's values are single points. A positive binding is a gain. One that breaks or much stretches a bond of the slab counts as reacted, and is used only where no other was found, or where most clusters react. A cluster is heaped if an atom sits on top of others, or stands over 1.2 Å above one and clearly further from the slab, so an upright one counts. Any other is called flat, and can be tilted, puckered or even three-dimensional. Either may be a saddle. This method missed our own marks against measurements. In r²SCAN+rVV10, dimers' binding on metals had a median error of 47% (0.09 eV; always guessing the measured median gives 34%), too strong in 6 of 14, with the right sign in 10 of 11 changes over 0.1 eV. Lone atoms' binding, nearly all on metals, had a median error of 26% (0.53 eV; always guessing the measured median gives 15%), too strong in 21 of 26, with the right sign in 48 of 62 changes over 0.1 eV. Whether the flat cluster of six is the lower gave the observed wetting in 50 of 59 pairs, and wrongly said 'wets' in 9 and 'does not wet' in 0, while guessing that metals alone are wetted gets 50. No nitride, silica or passivated face was among these. The search can miss a form's lowest cluster, and the slab, its mesh or a sheet's cell can be too small. A search of twice the effort from another seed, on 25 random pairs whose surface mostly stays intact, ended over 0.1 eV lower for 8 of 129 structures and as much higher for 1 (by at most 1.2 eV, or 11% of that one's binding against free atoms). It found 6 forms that the first hadn't, and missed 3. With a denser mesh (and a metal one layer thicker) or a wider sheet, the binding per atom of 12 clusters of four against free atoms moved by at most 0.09 eV (2%). Heaped less flat moved by at most 0.11 eV (10% of its mean size), but for one case whose new search missed the lowest heap, by 2.0 eV."], "members": [{"member": "Ag(111)", "note": "Its own record lists doubts.", "r²SCAN+rVV10": -1.14, "RPBE": -1.91, "PBEsol": -1.52}, {"member": "Co(0001)", "note": "Its own record lists doubts.", "RPBE": 0.36, "r²SCAN+rVV10": 0.23}, {"member": "Cu(100)", "r²SCAN+rVV10": 0.71, "RPBE": 0.06, "PBEsol": 0.65}, {"member": "Cu(111)", "note": "Its own record lists doubts.", "r²SCAN+rVV10": 0.12, "RPBE": -0.06, "PBEsol": 0.0}, {"member": "Ir(111)", "r²SCAN+rVV10": 0.86, "RPBE": 0.63, "PBEsol": 0.87}, {"member": "Mo(110)", "r²SCAN+rVV10": 1.08, "RPBE": 0.74, "PBEsol": 0.96}, {"member": "Pt(111)", "note": "Its own record lists doubts.", "r²SCAN+rVV10": 0.22, "RPBE": 0.23, "PBEsol": 0.42}, {"member": "Rh(111)", "note": "Its own record lists doubts.", "PBEsol": 0.72, "r²SCAN+rVV10": 0.57, "RPBE": 0.51}, {"member": "Ta(110)", "r²SCAN+rVV10": 2.04, "RPBE": 1.63, "PBEsol": 1.95}, {"member": "Ti(0001)", "note": "Its own record lists doubts.", "PBEsol": 1.16, "r²SCAN+rVV10": 1.31, "RPBE": 1.28}, {"member": "W(110)", "note": "Its own record lists doubts.", "r²SCAN+rVV10": 1.45, "RPBE": 1.04, "PBEsol": 1.22}, {"member": "a free monolayer of MoS₂, with one top S in 16 missing", "note": "Its flat form's atoms differ in height by 1.7 Å, so that form isn't a level layer. Its own record lists doubts.", "r²SCAN+rVV10": -1.69, "PBEsol": -1.83, "rev-vdW-DF2": -1.68, "HSE06+D3(BJ)": -1.11}, {"member": "bare AlN(10-10)", "note": "Its flat form's atoms differ in height by 1.0 Å, so that form isn't a level layer. In PBEsol and rev-vdW-DF2 its lone adatom is another, from a wider search. Its own record lists doubts.", "r²SCAN+rVV10": 0.93, "PBEsol": 0.92, "rev-vdW-DF2": 0.79, "HSE06+D3(BJ)": 0.91}, {"member": "bare C54-TiSi₂(001)", "note": "A reacted structure lies 3.8 eV lower in r²SCAN+rVV10. Its own record lists doubts.", "r²SCAN+rVV10": 0.12, "RPBE": -0.3, "PBEsol": 0.09}, {"member": "bare GaAs(110)", "note": "Its flat form's atoms differ in height by 1.7 Å, so that form isn't a level layer. A reacted structure lies 1.4 eV lower in r²SCAN+rVV10. Its own record lists doubts.", "r²SCAN+rVV10": -2.35, "HSE06+D3(BJ)": -2.22}, {"member": "bare GaN(10-10)", "note": "Its flat form's atoms differ in height by 0.8 Å, so that form isn't a level layer. Its own record lists doubts.", "r²SCAN+rVV10": 0.78, "PBEsol": 0.38, "rev-vdW-DF2": 0.37, "HSE06+D3(BJ)": 0.93}, {"member": "bare MgO(100)", "note": "Its own record lists doubts.", "r²SCAN+rVV10": -2.92, "PBEsol": -3.4, "rev-vdW-DF2": -3.35, "HSE06+D3(BJ)": -2.26}, {"member": "bare NiAl(110)", "note": "Its own record lists doubts.", "r²SCAN+rVV10": 0.35, "RPBE": 0.37}, {"member": "bare RuAl(110)", "note": "Its own record lists doubts.", "PBEsol": 0.32, "r²SCAN+rVV10": 0.24, "RPBE": 0.29}, {"member": "bare TaC(100)", "r²SCAN+rVV10": 0.14, "RPBE": 0.01, "PBEsol": 0.36}, {"member": "bare TiC(100)", "r²SCAN+rVV10": 1.45, "RPBE": 1.28, "PBEsol": 1.49}, {"member": "bare WC(0001), ending in W", "r²SCAN+rVV10": 1.47, "RPBE": 1.28, "PBEsol": 1.48}, {"member": "bare ZrN(100)", "note": "Its flat form's atoms differ in height by 1.0 Å, so that form isn't a level layer. Its own record lists doubts.", "r²SCAN+rVV10": -0.76, "RPBE": -0.83, "PBEsol": -0.85}, {"member": "bare cubic TaN(100), distorted", "note": "Its flat form's atoms differ in height by 1.0 Å, so that form isn't a level layer. A reacted structure lies 1.7 eV lower in PBEsol. Its own record lists doubts.", "PBEsol": -0.5}, {"member": "bare monoclinic HfO₂(-111)", "note": "Its flat form's atoms differ in height by 1.0 Å, so that form isn't a level layer. Its own record lists doubts.", "r²SCAN+rVV10": -1.77, "rev-vdW-DF2": -1.96, "HSE06+D3(BJ)": -1.47}, {"member": "bare rutile TiO₂(110)", "note": "Its own record lists doubts.", "r²SCAN+rVV10": -2.08, "HSE06+D3(BJ)": -1.81}, {"member": "bare wurtzite ZnO(10-10)", "note": "A reacted structure lies 2.7 eV lower in r²SCAN+rVV10. Its own record lists doubts.", "r²SCAN+rVV10": -0.75, "rev-vdW-DF2": -1.28, "HSE06+D3(BJ)": 0.08}, {"member": "bare α-Al₂O₃(0001)", "note": "Its flat form's atoms differ in height by 1.5 Å, so that form isn't a level layer.", "r²SCAN+rVV10": 0.55, "PBEsol": 0.4, "rev-vdW-DF2": 0.61, "HSE06+D3(BJ)": 0.89}, {"member": "bare β-Mo₂N(001)", "note": "A reacted structure lies 1.1 eV lower in PBEsol. Its own record lists doubts.", "PBEsol": -1.11}, {"member": "bare β-Si₃N₄(0001)", "note": "Its own record lists doubts.", "r²SCAN+rVV10": -0.68, "PBEsol": -1.24, "rev-vdW-DF2": -1.2, "HSE06+D3(BJ)": -0.07}, {"member": "bare θ-TaN(0001), ending in Ta", "note": "Its own record lists doubts.", "PBEsol": 1.38, "r²SCAN+rVV10": 1.68, "RPBE": 1.27}, {"member": "graphene", "note": "In PBEsol its lone adatom is another, from a wider search.", "r²SCAN+rVV10": -3.97, "PBEsol": -3.92, "rev-vdW-DF2": -3.57}, {"member": "monolayer 1T-PtSe₂", "note": "A reacted structure lies 8.4 eV lower in r²SCAN+rVV10. Its own record lists doubts.", "r²SCAN+rVV10": -3.44, "PBEsol": -3.94, "rev-vdW-DF2": -3.42, "HSE06+D3(BJ)": -3.7}, {"member": "monolayer MoSe₂", "note": "Its own record lists doubts.", "r²SCAN+rVV10": -3.22, "PBEsol": -3.34, "rev-vdW-DF2": -2.87, "HSE06+D3(BJ)": -2.9}, {"member": "monolayer MoS₂", "note": "Its own record lists doubts.", "r²SCAN+rVV10": -2.88, "PBEsol": -3.1, "rev-vdW-DF2": -2.56, "HSE06+D3(BJ)": -2.37}, {"member": "monolayer MoTe₂", "note": "A reacted structure lies 11.0 eV lower in r²SCAN+rVV10. Its own record lists doubts.", "r²SCAN+rVV10": -3.47, "PBEsol": -3.48, "rev-vdW-DF2": -3.02, "HSE06+D3(BJ)": -3.06}, {"member": "monolayer WSe₂", "note": "Its own record lists doubts.", "r²SCAN+rVV10": -3.25, "PBEsol": -3.41, "rev-vdW-DF2": -2.92, "HSE06+D3(BJ)": -2.66}, {"member": "monolayer WS₂", "note": "Its own record lists doubts.", "r²SCAN+rVV10": -2.94, "PBEsol": -3.13, "rev-vdW-DF2": -2.62, "HSE06+D3(BJ)": -2.35}, {"member": "monolayer h-BN", "note": "Its flat form's atoms differ in height by 1.2 Å, so that form isn't a level layer. Its own record lists doubts.", "r²SCAN+rVV10": -4.13, "PBEsol": -4.21, "HSE06+D3(BJ)": -3.62}, {"member": "α-cristobalite SiO₂(101) with 4.9 single silanols per nm²", "note": "A reacted structure lies 2.2 eV lower in r²SCAN+rVV10. Its own record lists doubts.", "r²SCAN+rVV10": -4.41, "HSE06+D3(BJ)": -4.28}, {"member": "β-Si₃N₄(10-10) with 4.5 NH₂ and 4.5 NH per nm²", "note": "Its own record lists doubts.", "r²SCAN+rVV10": -4.81, "PBEsol": -4.95, "rev-vdW-DF2": -4.41, "HSE06+D3(BJ)": -4.72}], "agreement": {"margin": 0.05, "PBEsol against r²SCAN+rVV10": {"on_each_member's_sign": {"agree": 31, "disagree": 0, "too_close_to_tell": 1}, "on_each_pair's_order": {"agree": 466, "disagree": 7, "too_close_to_tell": 23}, "mean_difference": -0.124, "mean_absolute_difference_as_percent_of_the_mean_size": 10.0, "mean_absolute_difference_in_changes_between_members_as_percent_of_their_mean_size": 9.1}, "RPBE against r²SCAN+rVV10": {"on_each_member's_sign": {"agree": 16, "disagree": 2, "too_close_to_tell": 1}, "on_each_pair's_order": {"agree": 149, "disagree": 6, "too_close_to_tell": 16}, "mean_difference": -0.224, "mean_absolute_difference_as_percent_of_the_mean_size": 29.4, "mean_absolute_difference_in_changes_between_members_as_percent_of_their_mean_size": 29.3}, "HSE06+D3(BJ) against r²SCAN+rVV10": {"on_each_member's_sign": {"agree": 18, "disagree": 1}, "on_each_pair's_order": {"agree": 160, "disagree": 2, "too_close_to_tell": 9}, "mean_difference": 0.355, "mean_absolute_difference_as_percent_of_the_mean_size": 15.5, "mean_absolute_difference_in_changes_between_members_as_percent_of_their_mean_size": 15.9}, "rev-vdW-DF2 against r²SCAN+rVV10": {"on_each_member's_sign": {"agree": 16, "disagree": 0}, "on_each_pair's_order": {"agree": 112, "disagree": 4, "too_close_to_tell": 4}, "mean_difference": 0.0275, "mean_absolute_difference_as_percent_of_the_mean_size": 12.8, "mean_absolute_difference_in_changes_between_members_as_percent_of_their_mean_size": 20.2}}}, {"quantity": "binding per atom, against lone adatoms, in eV"}, {"quantity": "energy per atom over the bulk metal, in eV"}]}